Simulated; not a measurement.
{"material": "Pnma BaCO₃(001) on Pc Ag₂ZnSiS₄(010)", "family": "junctions of semiconductors and insulators", "design": {"substrate": "Ag2ZnSiS4", "film": "BaCO3", "fit": 1}, "method": "One abrupt interface between two stoichiometric slabs in vacuum, at 0 K, with the film strained to the substrate. Indices are on the axes of each space group's standard setting. Each crystal was relaxed beforehand in r²SCAN+rVV10 in VASP. The learned potential PET-MAD ranked its faces and endings, and with D3 chose the arrangement, and but for magnetic metals and some other magnets set the film's thinning and inner displacements and each slab's far face, which DFT holds as they are. r²SCAN+rVV10 in our DFT code (PAW, 480 eV, dipole correction) relaxed up to 6 Å on each side of the interface, and the same atoms of each slab alone, for up to three pairs of endings. The values are those of the pair with the highest work of separation less the cost of its two cuts, which is the potential's less what the bare slabs gain in DFT. Band edges are those of the unstrained bulk crystals in HSE06, plus any spin–orbit shift from r²SCAN in VASP, lined up by the atoms' potentials in each slab's middle, and followed to the interface along any field there.", "check_against_measurements": {"summary": "The valence offsets were compared with published measurements on 103 pairs, whatever face was measured, and the conduction offsets on 40, many of them derived from measured gaps. They were 0.91 and 0.93 eV off (root mean square). Half of the valence offsets were within 0.38 eV, but 19 missed by over 1 eV, and the worst by 3.9 eV. Sorted afterwards, those with a face that is said to be made neutral by a partly filled plane, or with a warning of a field, did no better than predicting no change, and those with a gap of over 6 eV were about 1.2 eV off. The work and the dipole are unchecked. About a fifth of the library was added after this comparison: most of its magnets, ordered alloys and semimetals, every crystal of over 24 atoms, and those with Pr, Nd or a noble gas.", "properties": {"valence offset": {"bar": "missed, with a mean error in a change of 0.92 eV, against a bar of 0.35 and 1.76 for predicting no change", "least_change_taken_as_resolved": "0.95 eV"}, "conduction offset": {"bar": "missed, with a mean error in a change of 0.70 eV, against a bar of 0.35 and 1.42 for predicting no change", "least_change_taken_as_resolved": "0.95 eV"}}}, "warnings": ["Nothing tests how far the two crystals would react in time, or whether this interface could be grown. Other faces, endings or oxygen contents can give very different values."], "caution": "Some of these results are doubtful; see the notes after them.", "substrate": {"formula": "Ag2ZnSiS4", "space_group": "Pc", "lattice_lengths_A": [6.402, 6.529, 10.095], "face": "(010)", "cells_in_the_ending": 1, "outer_planes_before_relaxing": "AgZnS₂, SiS at 1.0 Å, AgS at 1.3 Å", "on_the_relaxed_bare_face": "each element's outermost atom lies at a depth of 0.0 Å for S, 0.9 Å for Ag, 1.1 Å for Zn and 1.1 Å for Si", "hse06_gap_eV": 2.98, "r2scan_rvv10_gap_without_spin_orbit_coupling_eV": 2.24, "spin_orbit_coupling_included": true, "bare_ionisation_energy_eV": 6.68, "bare_electron_affinity_eV": 3.7}, "film": {"formula": "BaCO3", "space_group": "Pnma", "lattice_lengths_A": [6.271, 5.323, 8.919], "face": "(001)", "cells_in_the_ending": 1, "outer_planes_before_relaxing": "BaO, O₂ at 0.9 Å, C₂ at 1.5 Å, O₂ at 2.1 Å", "on_the_relaxed_bare_face": "each element's outermost atom lies at a depth of 0.0 Å for O, 0.1 Å for Ba and 1.3 Å for C", "note": "The lattice lengths are the unstrained crystal's, and the bare levels the strained film's.", "hse06_gap_eV": 6.26, "r2scan_rvv10_gap_without_spin_orbit_coupling_eV": 4.91, "spin_orbit_coupling_included": true, "bare_ionisation_energy_eV": 5.43, "bare_electron_affinity_eV": -0.84}, "fit": "3 cells of BaCO₃(001) on 2 of Ag₂ZnSiS₄(010), with [100] along [100], in 100.6 Å² and 246 atoms; the film is strained by +2.1% and −1.6% in the plane and +0.2% along its normal", "values": {"valence_offset_eV": -0.4, "conduction_offset_eV": 2.89, "work_of_separation_J_per_m2": 0.39, "shortest_distance_across_A": 1.95, "interface_dipole_eV": -1.66, "alignment": "straddling (type I), with the lower conduction edge in Ag₂ZnSiS₄ and the higher valence edge in Ag₂ZnSiS₄"}, "standard_errors": {}, "definitions": {"valence_offset_eV": "The film's valence edge less the substrate's.", "conduction_offset_eV": "The film's conduction edge less the substrate's.", "work_of_separation_J_per_m2": "The energy to part the interface into two relaxed slabs, with the film still strained.", "shortest_distance_across_A": "The shortest distance between an atom of the substrate and one of the film.", "interface_dipole_eV": "How far joining raises the film's levels against the substrate's, from where a common vacuum level puts them."}, "search": ["the learned potential PET-MAD, with D3's dispersion, relaxed 32 placings, and has a work of separation of 0.41 J/m² for this one", "Ag₂ZnSiS₄ ends, before relaxing and in one cell of its face, in AgZnS₂, SiS at 1.0 Å, AgS at 1.3 Å", "BaCO₃ ends, before relaxing and in one cell of its face, in BaO, O₂ at 0.9 Å, C₂ at 1.5 Å, O₂ at 2.1 Å"], "other_endings": [], "bonding": "shortest distance across 1.95 Å (O–Zn, the film's atom first); contacts within 1.17 times their covalent radii and 0.7 Å of both atoms' shortest: O–Zn 1.0 per nm² at 1.95 Å, O–Ag 1.0 per nm² at 2.43 Å, Ba–S 5.0 per nm² at 3.23–3.61 Å, Ba–Si 1.0 per nm² at 3.56 Å, Ba–Ag 1.0 per nm² at 3.91 Å", "structure": {"cell_A": [[6.402, 0.0, 0.0], [-0.13, 15.715, 0.0], [0.0, 0.0, 53.76]], "symbols": "S Ag S Zn S Si Ag S S Ag Si S Zn S Ag S S Ag S Zn S Si Ag S S Ag Si S Zn S Ag S S Ag S Zn S Si Ag S S Ag Si S Zn S Ag S S Ag S Zn S Si Ag S S Ag Si S Zn S Ag S S Ag S Zn S Si Ag S S Ag Si S Zn S Ag S S Ag S Zn S Si Ag S S Ag Si S Zn S Ag S Ba O O O C C O O O Ba Ba O O O C C O O O Ba Ba O O O C C O O O Ba Ba O O O C C O O O Ba Ba O O O C C O O O Ba Ba O O O C C O O O Ba Ba O O O C C O O O Ba Ba O O O C C O O O Ba Ba O O O C C O O O Ba Ba O O O C C O O O Ba Ba O O O C C O O O Ba Ba O O O C C O O O Ba Ba O O O C C O O O Ba Ba O O O C C O O O Ba Ba O O O C C O O O Ba", "substrate_atoms": 96, "positions_from_the_learned_potential_A": [[3.69, 6.22, 6.54], [5.93, 5.83, 7.42], [4.04, 1.84, 6.87], [6.16, 1.88, 7.61], [1.08, 0.06, 7.47], [3.24, 0.03, 7.68], [3.35, 4.12, 7.9], [0.75, 3.83, 8.24], [3.79, 7.84, 9.77], [-0.06, 7.83, 9.82], [0.01, 3.99, 10.25], [4.28, 4.07, 10.31], [3.19, 5.99, 11.02], [0.85, 5.76, 11.07], [3.09, 1.98, 11.08], [0.6, 2.17, 11.21], [3.78, 6.13, 13.29], [6.26, 5.9, 13.43], [4.05, 1.79, 13.45], [6.38, 2.03, 13.46], [1.09, 0.14, 14.22], [3.22, 0.04, 14.32], [3.17, 3.93, 14.52], [0.65, 3.87, 14.69], [3.82, 7.8, 16.34], [-0.06, 7.86, 16.51], [-0.02, 3.97, 16.72], [4.26, 4.07, 16.82], [3.14, 5.96, 17.57], [0.82, 5.72, 17.59], [3.09, 1.98, 17.61], [0.61, 2.2, 17.74], [3.73, 6.09, 19.83], [6.21, 5.98, 19.93], [4.07, 1.87, 19.97], [0.01, 2.13, 20.0], [1.09, 0.22, 20.72], [3.21, 0.13, 20.81], [3.12, 3.94, 21.17], [0.59, 3.97, 21.24], [3.77, 7.63, 22.92], [6.32, 7.52, 22.99], [-0.02, 3.86, 23.29], [4.19, 3.93, 23.48], [3.02, 5.81, 24.32], [0.7, 5.56, 24.38], [2.93, 1.84, 24.45], [0.49, 2.09, 24.3], [3.63, 14.08, 6.54], [5.87, 13.69, 7.42], [3.98, 9.7, 6.87], [6.09, 9.74, 7.61], [1.02, 7.92, 7.47], [3.17, 7.89, 7.68], [3.29, 11.98, 7.9], [0.68, 11.69, 8.24], [3.72, 15.7, 9.77], [-0.13, 15.69, 9.82], [-0.06, 11.84, 10.25], [4.21, 11.93, 10.31], [3.13, 13.85, 11.02], [0.79, 13.62, 11.07], [3.02, 9.84, 11.08], [0.53, 10.03, 11.21], [3.71, 13.99, 13.29], [6.2, 13.76, 13.43], [3.99, 9.65, 13.45], [6.31, 9.88, 13.46], [1.03, 8.0, 14.22], [3.15, 7.89, 14.32], [3.1, 11.79, 14.52], [0.58, 11.73, 14.69], [3.75, 15.66, 16.34], [-0.13, 15.72, 16.51], [-0.08, 11.82, 16.72], [4.19, 11.93, 16.82], [3.08, 13.81, 17.57], [0.76, 13.58, 17.59], [3.03, 9.83, 17.61], [0.54, 10.06, 17.74], [3.66, 14.01, 19.85], [6.13, 13.93, 19.9], [4.0, 9.62, 20.03], [-0.08, 9.89, 19.98], [1.02, 8.02, 20.75], [3.14, 7.85, 20.88], [3.06, 11.76, 21.11], [0.52, 11.83, 21.07], [3.72, 15.7, 22.85], [6.26, 15.67, 23.03], [-0.08, 11.74, 23.13], [4.19, 11.89, 23.48], [2.83, 13.68, 23.2], [0.76, 13.49, 24.04], [2.83, 9.84, 23.54], [0.45, 9.95, 24.05], [1.84, 14.06, 47.13], [1.0, 0.97, 47.22], [3.9, 2.1, 46.34], [3.78, 15.57, 46.36], [0.82, 0.96, 45.95], [3.95, 0.98, 45.73], [0.76, 2.07, 45.29], [0.64, 15.56, 45.3], [4.08, 0.97, 44.44], [4.97, 14.07, 44.31], [1.83, 0.96, 42.87], [2.74, 14.03, 42.72], [5.8, 12.94, 41.95], [6.2, 15.13, 41.93], [2.79, 14.03, 41.43], [5.99, 14.03, 41.29], [2.59, 12.94, 40.76], [3.0, 15.13, 40.79], [5.95, 14.03, 39.99], [5.03, 0.95, 39.85], [1.76, 14.04, 38.4], [0.84, 0.96, 38.26], [4.2, 2.04, 37.49], [3.67, 15.57, 37.46], [0.8, 0.96, 36.96], [4.0, 0.96, 36.82], [1.01, 2.04, 36.3], [0.46, 15.58, 36.32], [4.04, 0.96, 35.53], [4.96, 14.04, 35.39], [1.83, 0.95, 33.93], [2.75, 14.03, 33.79], [5.8, 12.94, 33.02], [6.2, 15.13, 32.99], [2.79, 14.03, 32.49], [5.99, 14.03, 32.35], [2.59, 12.94, 31.83], [3.0, 15.13, 31.85], [5.93, 14.03, 31.07], [5.01, 0.95, 30.87], [1.78, 14.05, 29.47], [0.92, 0.94, 29.47], [3.84, 2.08, 28.41], [3.81, 15.57, 28.41], [0.71, 0.97, 28.18], [3.9, 0.96, 27.75], [0.59, 2.12, 27.62], [0.51, 15.6, 27.52], [4.0, 0.96, 26.46], [5.08, 14.01, 26.59], [1.93, 3.58, 47.13], [0.96, 6.2, 47.22], [3.86, 7.34, 46.34], [3.86, 5.1, 46.36], [0.78, 6.2, 45.95], [3.91, 6.21, 45.73], [0.71, 7.31, 45.29], [0.73, 5.08, 45.3], [4.04, 6.21, 44.44], [5.05, 3.59, 44.31], [1.78, 6.2, 42.87], [2.83, 3.55, 42.72], [5.88, 2.46, 41.95], [6.28, 4.65, 41.93], [2.88, 3.56, 41.43], [6.08, 3.55, 41.29], [2.67, 2.47, 40.76], [3.09, 4.65, 40.79], [6.04, 3.55, 39.99], [4.99, 6.19, 39.85], [1.85, 3.56, 38.4], [0.8, 6.2, 38.26], [4.16, 7.28, 37.49], [3.75, 5.1, 37.46], [0.76, 6.2, 36.96], [3.96, 6.19, 36.82], [0.97, 7.28, 36.3], [0.55, 5.1, 36.32], [4.0, 6.2, 35.53], [5.05, 3.56, 35.39], [1.79, 6.18, 33.93], [2.83, 3.55, 33.79], [5.88, 2.46, 33.02], [6.28, 4.65, 32.99], [2.88, 3.56, 32.49], [6.08, 3.55, 32.35], [2.67, 2.47, 31.83], [3.09, 4.65, 31.85], [5.99, 3.56, 31.07], [4.97, 6.2, 30.89], [1.81, 3.61, 29.49], [1.02, 6.31, 29.64], [3.71, 7.13, 28.14], [3.09, 5.06, 27.54], [0.44, 6.25, 28.48], [3.48, 6.23, 27.26], [0.48, 7.25, 27.69], [6.2, 5.17, 28.21], [3.72, 6.55, 25.99], [5.14, 3.54, 26.6], [1.88, 8.82, 47.13], [0.92, 11.44, 47.22], [3.81, 12.58, 46.34], [3.82, 10.34, 46.36], [0.73, 11.44, 45.95], [3.87, 11.45, 45.73], [0.67, 12.55, 45.29], [0.68, 10.32, 45.3], [3.99, 11.44, 44.44], [5.01, 8.83, 44.31], [1.74, 11.44, 42.87], [2.78, 8.79, 42.72], [5.84, 7.7, 41.95], [6.24, 9.89, 41.93], [2.84, 8.79, 41.43], [6.04, 8.79, 41.29], [2.63, 7.7, 40.76], [3.04, 9.89, 40.79], [5.99, 8.79, 39.99], [4.95, 11.43, 39.85], [1.81, 8.8, 38.4], [0.76, 11.44, 38.26], [4.12, 12.52, 37.49], [3.71, 10.33, 37.46], [0.71, 11.43, 36.96], [3.91, 11.43, 36.82], [0.92, 12.52, 36.3], [0.5, 10.34, 36.32], [3.96, 11.44, 35.53], [5.01, 8.8, 35.39], [1.74, 11.42, 33.93], [2.79, 8.79, 33.79], [5.84, 7.7, 33.02], [6.24, 9.89, 32.99], [2.84, 8.79, 32.49], [6.04, 8.79, 32.35], [2.63, 7.7, 31.83], [3.04, 9.89, 31.85], [5.97, 8.79, 31.07], [4.95, 11.44, 30.91], [1.88, 8.86, 29.47], [0.86, 11.43, 29.46], [3.88, 12.53, 28.54], [3.98, 10.3, 28.54], [0.67, 11.43, 28.17], [3.97, 11.42, 27.88], [0.54, 12.55, 27.57], [0.65, 10.32, 27.55], [4.12, 11.42, 26.62], [5.15, 8.88, 26.56]], "relaxed_positions_A": [[3.69, 6.22, 6.54], [5.93, 5.83, 7.42], [4.04, 1.84, 6.87], [6.16, 1.88, 7.61], [1.08, 0.06, 7.47], [3.24, 0.03, 7.68], [3.35, 4.12, 7.9], [0.75, 3.83, 8.24], [3.79, 7.84, 9.77], [-0.06, 7.83, 9.82], [0.01, 3.99, 10.25], [4.28, 4.07, 10.31], [3.19, 5.99, 11.02], [0.85, 5.76, 11.07], [3.09, 1.98, 11.08], [0.6, 2.17, 11.21], [3.78, 6.13, 13.29], [6.26, 5.9, 13.43], [4.05, 1.79, 13.45], [6.38, 2.03, 13.46], [1.09, 0.14, 14.22], [3.22, 0.04, 14.32], [3.17, 3.93, 14.52], [0.65, 3.87, 14.69], [3.82, 7.8, 16.34], [-0.06, 7.86, 16.51], [-0.02, 3.97, 16.72], [4.26, 4.07, 16.82], [3.14, 5.96, 17.57], [0.82, 5.72, 17.59], [3.09, 1.98, 17.61], [0.61, 2.2, 17.74], [3.74, 6.09, 19.83], [6.22, 5.98, 19.93], [4.06, 1.87, 19.97], [-0.01, 2.12, 20.0], [1.09, 0.22, 20.72], [3.21, 0.13, 20.82], [3.12, 3.95, 21.17], [0.59, 3.97, 21.23], [3.78, 7.63, 22.92], [6.33, 7.56, 23.02], [-0.02, 3.86, 23.29], [4.19, 3.94, 23.48], [3.02, 5.8, 24.32], [0.71, 5.57, 24.36], [2.94, 1.85, 24.46], [0.5, 2.1, 24.29], [3.63, 14.08, 6.54], [5.87, 13.69, 7.42], [3.98, 9.7, 6.87], [6.09, 9.74, 7.61], [1.02, 7.92, 7.47], [3.17, 7.89, 7.68], [3.29, 11.98, 7.9], [0.68, 11.69, 8.24], [3.72, 15.7, 9.77], [-0.13, 15.69, 9.82], [-0.06, 11.84, 10.25], [4.21, 11.93, 10.31], [3.13, 13.85, 11.02], [0.79, 13.62, 11.07], [3.02, 9.84, 11.08], [0.53, 10.03, 11.21], [3.71, 13.99, 13.29], [6.2, 13.76, 13.43], [3.99, 9.65, 13.45], [6.31, 9.88, 13.46], [1.03, 8.0, 14.22], [3.15, 7.89, 14.32], [3.1, 11.79, 14.52], [0.58, 11.73, 14.69], [3.75, 15.66, 16.34], [-0.13, 15.72, 16.51], [-0.08, 11.82, 16.72], [4.19, 11.93, 16.82], [3.08, 13.81, 17.57], [0.76, 13.58, 17.59], [3.03, 9.83, 17.61], [0.54, 10.06, 17.74], [3.67, 14.02, 19.85], [6.14, 13.9, 19.91], [3.99, 9.62, 20.02], [-0.08, 9.89, 19.99], [1.03, 8.01, 20.76], [3.15, 7.84, 20.89], [3.09, 11.76, 21.13], [0.54, 11.81, 21.09], [3.73, 15.7, 22.86], [6.28, 15.66, 23.03], [-0.04, 11.74, 23.15], [4.22, 11.89, 23.49], [2.86, 13.66, 23.2], [0.79, 13.5, 24.06], [2.84, 9.84, 23.57], [0.47, 9.95, 24.08], [1.84, 14.05, 47.12], [1.01, 0.95, 47.21], [3.9, 2.09, 46.34], [3.78, 15.56, 46.35], [0.82, 0.95, 45.95], [3.96, 0.96, 45.73], [0.76, 2.06, 45.29], [0.64, 15.55, 45.29], [4.08, 0.95, 44.43], [4.97, 14.06, 44.31], [1.83, 0.95, 42.87], [2.74, 14.02, 42.71], [5.8, 12.93, 41.95], [6.2, 15.11, 41.92], [2.8, 14.02, 41.42], [6.0, 14.02, 41.28], [2.59, 12.93, 40.76], [3.0, 15.12, 40.79], [5.95, 14.02, 39.99], [5.04, 0.93, 39.85], [1.77, 14.03, 38.39], [0.85, 0.95, 38.25], [4.21, 2.03, 37.48], [3.67, 15.56, 37.45], [0.8, 0.94, 36.96], [4.0, 0.94, 36.82], [1.01, 2.03, 36.29], [0.46, 15.56, 36.32], [4.05, 0.95, 35.52], [4.97, 14.02, 35.38], [1.83, 0.93, 33.93], [2.75, 14.02, 33.78], [5.8, 12.93, 33.01], [6.2, 15.11, 32.99], [2.8, 14.02, 32.49], [6.0, 14.02, 32.35], [2.59, 12.93, 31.83], [3.0, 15.12, 31.85], [5.93, 14.02, 31.06], [5.01, 0.94, 30.88], [1.77, 14.05, 29.47], [0.91, 0.93, 29.45], [3.85, 2.08, 28.42], [3.81, 15.57, 28.41], [0.71, 0.97, 28.16], [3.9, 0.97, 27.76], [0.62, 2.11, 27.59], [0.5, 15.59, 27.51], [3.99, 0.96, 26.47], [5.04, 14.01, 26.6], [1.93, 3.57, 47.12], [0.96, 6.19, 47.21], [3.86, 7.33, 46.34], [3.87, 5.08, 46.35], [0.78, 6.19, 45.95], [3.91, 6.2, 45.73], [0.72, 7.3, 45.29], [0.73, 5.07, 45.29], [4.04, 6.19, 44.43], [5.06, 3.58, 44.31], [1.79, 6.18, 42.87], [2.83, 3.54, 42.71], [5.88, 2.45, 41.95], [6.29, 4.64, 41.92], [2.88, 3.54, 41.42], [6.08, 3.54, 41.28], [2.68, 2.45, 40.76], [3.09, 4.64, 40.79], [6.04, 3.54, 39.99], [4.99, 6.17, 39.85], [1.85, 3.55, 38.39], [0.8, 6.19, 38.25], [4.16, 7.27, 37.48], [3.76, 5.08, 37.45], [0.76, 6.18, 36.96], [3.96, 6.18, 36.82], [0.97, 7.27, 36.29], [0.55, 5.08, 36.32], [4.01, 6.18, 35.52], [5.05, 3.55, 35.38], [1.79, 6.17, 33.93], [2.84, 3.54, 33.78], [5.88, 2.45, 33.01], [6.29, 4.64, 32.99], [2.88, 3.54, 32.49], [6.08, 3.54, 32.35], [2.68, 2.45, 31.83], [3.09, 4.64, 31.85], [6.0, 3.55, 31.06], [4.98, 6.19, 30.89], [1.81, 3.61, 29.48], [1.04, 6.3, 29.65], [3.7, 7.12, 28.14], [3.07, 5.06, 27.5], [0.44, 6.26, 28.5], [3.46, 6.24, 27.25], [0.49, 7.25, 27.7], [6.17, 5.19, 28.23], [3.7, 6.58, 25.98], [5.16, 3.55, 26.62], [1.89, 8.81, 47.12], [0.92, 11.43, 47.21], [3.82, 12.56, 46.34], [3.82, 10.32, 46.35], [0.74, 11.42, 45.95], [3.87, 11.44, 45.73], [0.67, 12.53, 45.29], [0.69, 10.31, 45.29], [4.0, 11.43, 44.43], [5.01, 8.82, 44.31], [1.74, 11.42, 42.87], [2.79, 8.78, 42.71], [5.84, 7.69, 41.95], [6.24, 9.88, 41.92], [2.84, 8.78, 41.42], [6.04, 8.78, 41.28], [2.63, 7.69, 40.76], [3.05, 9.88, 40.79], [6.0, 8.78, 39.99], [4.95, 11.41, 39.85], [1.81, 8.79, 38.39], [0.76, 11.42, 38.25], [4.12, 12.51, 37.48], [3.72, 10.32, 37.45], [0.72, 11.42, 36.96], [3.92, 11.42, 36.82], [0.93, 12.51, 36.29], [0.51, 10.32, 36.32], [3.96, 11.42, 35.52], [5.01, 8.79, 35.38], [1.75, 11.41, 33.93], [2.8, 8.78, 33.78], [5.84, 7.69, 33.01], [6.24, 9.88, 32.99], [2.84, 8.78, 32.49], [6.04, 8.78, 32.35], [2.63, 7.69, 31.83], [3.05, 9.88, 31.85], [5.97, 8.77, 31.06], [4.96, 11.43, 30.92], [1.88, 8.86, 29.47], [0.85, 11.44, 29.45], [3.88, 12.53, 28.55], [3.98, 10.3, 28.55], [0.67, 11.44, 28.16], [3.95, 11.42, 27.89], [0.54, 12.56, 27.55], [0.65, 10.32, 27.54], [4.06, 11.42, 26.62], [5.14, 8.88, 26.59]], "largest_force_eV_per_A": 0.05}, "notes_on_the_results": {"warnings": ["The joined cell has rearranged, moving an atom of O in BaCO₃ by 1.2 Å, and another search could end elsewhere."]}, "run_times": ["structure search with the learned potential PET-MAD and D3 (246 atoms): 770 s on 16 vCPUs (Intel Xeon).", "r²SCAN+rVV10 potentials and edges of a bulk crystal in our DFT code, 2 runs (16 to 20 atoms): 6 to 14 s each on 16 vCPUs (AMD EPYC).", "HSE06 band edges of a bulk crystal in our DFT code, 2 runs (16 to 20 atoms): 8 to 9 s each on 16 vCPUs (AMD EPYC).", "r²SCAN+rVV10 relaxation of a slab in our DFT code, 3 runs (96 to 246 atoms): 209 to 2,446 s each on 16 vCPUs (Intel Xeon).", "r²SCAN+rVV10 single point of a slab in our DFT code, 3 runs (96 to 246 atoms): 88 to 735 s each on 16 vCPUs (Intel Xeon)."]}